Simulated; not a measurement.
{"material": "Pnma LaYO₃(100) on R3m GeTe(11-20)", "family": "junctions of semiconductors and insulators", "design": {"substrate": "GeTe", "film": "LaYO3", "fit": 1}, "method": "One abrupt interface between two stoichiometric slabs in vacuum, at 0 K, with the film strained to the substrate. Indices are on the axes of each space group's standard setting. Each crystal was relaxed beforehand in r²SCAN+rVV10 in VASP. The learned potential PET-MAD ranked its faces and endings, and with D3 chose the arrangement, and but for magnetic metals and some other magnets set the film's thinning and inner displacements and each slab's far face, which DFT holds as they are. r²SCAN+rVV10 in our DFT code (PAW, 480 eV, dipole correction) relaxed up to 6 Å on each side of the interface, and the same atoms of each slab alone, for up to three pairs of endings. The values are those of the pair with the highest work of separation less the cost of its two cuts, which is the potential's less what the bare slabs gain in DFT. Band edges are those of the unstrained bulk crystals in HSE06, plus any spin–orbit shift, lined up by the atoms' potentials in each slab's middle, and followed to the interface along any field there. The spin–orbit shifts of GeTe are HSE06's own, on that build. They're how far the whole zone's edges move, against the mean potential, when the coupling is turned on. The spin–orbit shifts of LaYO₃ are from r²SCAN in VASP.", "check_against_measurements": {"summary": "The valence offsets were compared with published measurements on 103 pairs, whatever face was measured, and the conduction offsets on 40, many of them derived from measured gaps. They were 0.91 and 0.93 eV off (root mean square). Half of the valence offsets were within 0.38 eV, but 19 missed by over 1 eV, and the worst by 3.9 eV. Sorted afterwards, those with a face that is said to be made neutral by a partly filled plane, or with a warning of a field, did no better than predicting no change, and those with a gap of over 6 eV were about 1.2 eV off. The work and the dipole are unchecked. About a fifth of the library was added after this comparison: most of its magnets, ordered alloys and semimetals, every crystal of over 24 atoms, and those with Pr, Nd or a noble gas.", "properties": {"valence offset": {"bar": "missed, with a mean error in a change of 0.92 eV, against a bar of 0.35 and 1.76 for predicting no change", "least_change_taken_as_resolved": "0.95 eV"}, "conduction offset": {"bar": "missed, with a mean error in a change of 0.70 eV, against a bar of 0.35 and 1.42 for predicting no change", "least_change_taken_as_resolved": "0.95 eV"}}}, "known_limit": "Our DFT code often warns that a k-mesh, which is shifted off Γ, lacks the crystal's symmetry. For 107 bulk crystals with that warning, the HSE06 gaps were within 0.1 eV of VASP's. Its effect on the slabs is untested.", "warnings": ["Nothing tests how far the two crystals would react in time, or whether this interface could be grown. Other faces, endings or oxygen contents can give very different values."], "caution": "Some of these results are doubtful; see the notes after them.", "substrate": {"formula": "GeTe", "space_group": "R3m", "lattice_lengths_A": [4.177, 4.177, 10.751], "face": "(11-20)", "cells_in_the_ending": 1, "outer_planes_before_relaxing": "GeTe, GeTe at 2.1 Å", "on_the_relaxed_bare_face": "each element's outermost atom lies at a depth of 0.0 Å for Te and 0.2 Å for Ge", "hse06_gap_eV": 0.6, "r2scan_rvv10_gap_without_spin_orbit_coupling_eV": 0.55, "spin_orbit_coupling_included": true, "bare_ionisation_energy_eV": 4.69, "bare_electron_affinity_eV": 4.08}, "film": {"formula": "LaYO3", "space_group": "Pnma", "lattice_lengths_A": [6.075, 8.487, 5.868], "face": "(100)", "cells_in_the_ending": 1, "outer_planes_before_relaxing": "O₂, LaO at 0.8 Å, Y₂ at 1.2 Å, LaO at 1.5 Å", "on_the_relaxed_bare_face": "each element's outermost atom lies at a depth of 0.0 Å for O, 0.7 Å for La and 0.8 Å for Y", "note": "The lattice lengths are the unstrained crystal's, and the bare levels the strained film's.", "hse06_gap_eV": 6.29, "r2scan_rvv10_gap_without_spin_orbit_coupling_eV": 4.99, "spin_orbit_coupling_included": true, "bare_ionisation_energy_eV": 6.5, "bare_electron_affinity_eV": 0.21}, "fit": "1 cell of LaYO₃(100) on 2 of GeTe(11-20), with [001] along [2-201], in 51.9 Å² and 104 atoms; the film is strained by +4.5% and −0.3% in the plane and −1.5% along its normal", "values": {"valence_offset_eV": -3.62, "conduction_offset_eV": 2.07, "work_of_separation_J_per_m2": 1.17, "shortest_distance_across_A": 1.89, "interface_dipole_eV": -1.8, "alignment": "straddling (type I), with the lower conduction edge in GeTe and the higher valence edge in GeTe"}, "standard_errors": {}, "definitions": {"valence_offset_eV": "The film's valence edge less the substrate's.", "conduction_offset_eV": "The film's conduction edge less the substrate's.", "work_of_separation_J_per_m2": "The energy to part the interface into two relaxed slabs, with the film still strained.", "shortest_distance_across_A": "The shortest distance between an atom of the substrate and one of the film.", "interface_dipole_eV": "How far joining raises the film's levels against the substrate's, from where a common vacuum level puts them."}, "search": ["the learned potential PET-MAD, with D3's dispersion, relaxed 32 placings, and has a work of separation of 1.23 J/m² for this one", "GeTe ends, before relaxing and in one cell of its face, in GeTe, GeTe at 2.1 Å", "LaYO₃ ends, before relaxing and in one cell of its face, in O₂, LaO at 0.8 Å, Y₂ at 1.2 Å, LaO at 1.5 Å"], "other_endings": [], "bonding": "shortest distance across 1.89 Å (O–Ge, the film's atom first); contacts within 1.17 times their covalent radii and 0.7 Å of both atoms' shortest: O–Ge 3.9 per nm² at 1.89–1.90 Å, Y–Te 3.9 per nm² at 3.13–3.18 Å, La–Te 3.9 per nm² at 3.41–3.68 Å", "structure": {"cell_A": [[0.281, 6.002, 0.0], [-8.639, 0.0, 0.0], [0.0, 0.0, 53.76]], "symbols": "Ge Te Ge Te Ge Te Ge Te Ge Te Ge Te Ge Te Ge Te Ge Te Ge Te Ge Te Ge Te Ge Te Ge Te Ge Te Ge Te Ge Te Ge Te Ge Te Ge Te Ge Te Ge Te O O O La Y Y La O O O O O O La Y Y La O O O O O O La Y Y La O O O O O O La Y Y La O O O O O O La Y Y La O O O O O O La Y Y La O O O", "substrate_atoms": 44, "positions_from_the_learned_potential_A": [[-0.3, 0.07, 7.45], [-0.21, 2.76, 7.18], [-2.24, 2.94, 9.06], [-2.24, 5.78, 9.26], [-0.09, 0.08, 11.53], [-0.18, 2.79, 11.45], [-2.04, 2.99, 13.51], [-2.19, 5.79, 13.51], [0.26, 5.99, 15.6], [-0.17, 2.79, 15.6], [-2.04, 2.99, 17.69], [-2.19, 5.79, 17.69], [0.26, 5.99, 19.78], [-0.17, 2.79, 19.78], [-2.04, 2.99, 21.87], [-2.19, 5.79, 21.87], [0.2, 5.99, 23.94], [-0.16, 2.79, 23.98], [-2.19, 2.97, 26.1], [-2.16, 5.83, 26.05], [-8.2, 5.82, 28.22], [-0.19, 2.94, 28.19], [-4.62, 0.07, 7.45], [-4.53, 2.76, 7.18], [-6.56, 2.94, 9.06], [-6.56, 5.78, 9.26], [-4.41, 0.08, 11.53], [-4.5, 2.79, 11.45], [-6.36, 2.99, 13.51], [-6.51, 5.79, 13.51], [-4.06, 5.99, 15.6], [-4.49, 2.79, 15.6], [-6.36, 2.99, 17.69], [-6.51, 5.79, 17.69], [-4.06, 5.99, 19.78], [-4.49, 2.79, 19.78], [-6.36, 2.99, 21.87], [-6.51, 5.79, 21.87], [-4.04, 5.98, 23.98], [-4.48, 2.8, 24.01], [-6.46, 2.94, 26.07], [-6.57, 5.81, 26.03], [-4.12, 5.88, 28.08], [-4.43, 2.98, 28.08], [-3.28, 2.51, 46.53], [-7.9, 2.54, 46.58], [-1.22, 5.4, 46.1], [-5.66, 1.83, 45.87], [-7.82, 4.55, 45.74], [-3.29, 4.56, 45.75], [-1.3, 1.65, 45.69], [-5.56, 4.1, 45.53], [-4.25, 0.43, 44.58], [-7.27, 0.44, 44.63], [-2.95, 3.69, 43.84], [-8.36, 3.64, 43.9], [-1.39, 1.0, 43.25], [-5.49, 4.91, 43.13], [-7.86, 1.73, 42.84], [-3.51, 1.74, 42.84], [-1.27, 4.68, 42.51], [-5.67, 2.49, 42.59], [-3.94, 5.97, 41.64], [-7.01, 5.94, 41.62], [-2.82, 2.94, 41.01], [-8.4, 2.96, 40.99], [-1.2, 5.55, 40.18], [-5.71, 1.66, 40.09], [-7.7, 4.77, 39.82], [-3.38, 4.77, 39.82], [-1.34, 1.87, 39.55], [-5.56, 3.99, 39.47], [-4.22, 0.59, 38.64], [-7.28, 0.57, 38.65], [-2.83, 3.57, 38.0], [-8.4, 3.59, 38.02], [-1.38, 0.98, 37.18], [-5.52, 4.87, 37.1], [-7.84, 1.76, 36.83], [-3.52, 1.76, 36.83], [-1.25, 4.66, 36.56], [-5.66, 2.55, 36.48], [-3.94, 5.97, 35.66], [-7.01, 5.94, 35.64], [-2.82, 2.94, 35.03], [-8.4, 2.96, 35.01], [-1.22, 5.51, 34.14], [-5.73, 1.7, 34.04], [-7.7, 4.76, 33.87], [-3.4, 4.76, 33.89], [-1.29, 1.84, 33.61], [-5.57, 4.07, 33.53], [-4.2, 0.54, 32.63], [-7.43, 0.62, 32.73], [-2.98, 3.64, 31.91], [-8.45, 3.57, 32.05], [-1.41, 1.09, 31.28], [-5.44, 4.74, 31.16], [-7.78, 1.75, 30.91], [-3.61, 1.75, 30.91], [-1.3, 4.84, 30.78], [-5.72, 2.47, 31.14], [-3.45, 5.77, 29.84], [-7.16, 5.78, 29.8]], "relaxed_positions_A": [[-0.3, 0.07, 7.45], [-0.21, 2.76, 7.18], [-2.24, 2.94, 9.06], [-2.24, 5.78, 9.26], [-0.09, 0.08, 11.53], [-0.18, 2.79, 11.45], [-2.04, 2.99, 13.51], [-2.19, 5.79, 13.51], [0.26, 5.99, 15.6], [-0.17, 2.79, 15.6], [-2.04, 2.99, 17.69], [-2.19, 5.79, 17.69], [0.26, 5.99, 19.78], [-0.17, 2.79, 19.78], [-2.04, 2.99, 21.87], [-2.19, 5.79, 21.87], [0.2, 5.98, 23.93], [-0.17, 2.79, 23.97], [-2.16, 2.96, 26.08], [-2.17, 5.78, 26.07], [-8.18, 5.84, 28.21], [-0.17, 2.84, 28.17], [-4.62, 0.07, 7.45], [-4.53, 2.76, 7.18], [-6.56, 2.94, 9.06], [-6.56, 5.78, 9.26], [-4.41, 0.08, 11.53], [-4.5, 2.79, 11.45], [-6.36, 2.99, 13.51], [-6.51, 5.79, 13.51], [-4.06, 5.99, 15.6], [-4.49, 2.79, 15.6], [-6.36, 2.99, 17.69], [-6.51, 5.79, 17.69], [-4.06, 5.99, 19.78], [-4.49, 2.79, 19.78], [-6.36, 2.99, 21.87], [-6.51, 5.79, 21.87], [-4.04, 5.97, 23.98], [-4.46, 2.8, 23.99], [-6.43, 2.96, 26.01], [-6.55, 5.79, 26.0], [-4.15, 5.88, 28.08], [-4.45, 2.87, 28.08], [-3.29, 2.49, 46.53], [-7.91, 2.52, 46.57], [-1.23, 5.38, 46.1], [-5.67, 1.81, 45.87], [-7.82, 4.53, 45.73], [-3.3, 4.54, 45.74], [-1.31, 1.62, 45.68], [-5.57, 4.07, 45.52], [-4.26, 0.41, 44.58], [-7.28, 0.42, 44.62], [-2.95, 3.67, 43.84], [-8.37, 3.62, 43.9], [-1.4, 0.97, 43.24], [-5.5, 4.89, 43.13], [-7.87, 1.71, 42.83], [-3.52, 1.72, 42.83], [-1.28, 4.66, 42.5], [-5.68, 2.47, 42.59], [-3.95, 5.94, 41.64], [-7.02, 5.92, 41.62], [-2.83, 2.92, 41.01], [-8.41, 2.94, 40.98], [-1.21, 5.53, 40.17], [-5.72, 1.64, 40.09], [-7.71, 4.74, 39.82], [-3.39, 4.75, 39.82], [-1.35, 1.85, 39.55], [-5.57, 3.96, 39.46], [-4.22, 0.57, 38.63], [-7.29, 0.55, 38.64], [-2.84, 3.55, 37.99], [-8.41, 3.57, 38.01], [-1.39, 0.96, 37.18], [-5.52, 4.85, 37.1], [-7.85, 1.74, 36.83], [-3.53, 1.74, 36.83], [-1.26, 4.64, 36.55], [-5.67, 2.53, 36.47], [-3.95, 5.94, 35.65], [-7.02, 5.92, 35.64], [-2.83, 2.92, 35.03], [-8.41, 2.94, 35.0], [-1.23, 5.49, 34.16], [-5.75, 1.69, 34.0], [-7.72, 4.74, 33.86], [-3.4, 4.74, 33.88], [-1.3, 1.81, 33.59], [-5.57, 4.06, 33.53], [-4.18, 0.52, 32.65], [-7.48, 0.62, 32.76], [-2.98, 3.6, 31.92], [-8.45, 3.55, 32.04], [-1.42, 1.04, 31.27], [-5.45, 4.67, 31.13], [-7.79, 1.72, 30.9], [-3.61, 1.7, 30.91], [-1.31, 4.79, 30.73], [-5.73, 2.4, 31.2], [-3.48, 5.73, 29.85], [-7.17, 5.76, 29.81]], "largest_force_eV_per_A": 0.046}, "notes_on_the_results": {"warnings": ["The comparison with measurements had no search of the whole zone, and took every spin–orbit shift from r²SCAN, so it doesn't test how the edges of GeTe and LaYO₃ are found here."]}, "run_times": ["structure search with the learned potential PET-MAD and D3 (104 atoms): 123 s on 16 vCPUs (Intel Xeon).", "r²SCAN+rVV10 potentials and edges of a bulk crystal in our DFT code, 2 runs (2 to 20 atoms): 8 to 11 s each on 16 vCPUs (AMD EPYC).", "HSE06 band edges of a bulk crystal in our DFT code (2 atoms): 11 s on 16 vCPUs (AMD EPYC).", "HSE06 band edges of a bulk crystal in our DFT code (20 atoms): 29 s on 60 vCPUs (AMD EPYC).", "r²SCAN+rVV10 relaxation of a slab in our DFT code, 3 runs (44 to 104 atoms): 109 to 717 s each on 16 vCPUs (Intel Xeon).", "r²SCAN+rVV10 single point of a slab in our DFT code, 3 runs (44 to 104 atoms): 45 to 261 s each on 16 vCPUs (Intel Xeon).", "HSE06 band edges of GeTe, at listed points and over the zone, in our DFT code (2 atoms): 11 s on 16 vCPUs (AMD EPYC).", "HSE06 band edges of GeTe over the zone, without and with spin–orbit coupling, each started from r²SCAN, in our DFT code (2 atoms): 110 s on 16 vCPUs (Intel Xeon).", "HSE06 band edges of LaYO₃, at listed points and over the zone, in our DFT code (20 atoms): 23 s on 16 vCPUs (AMD EPYC)."]}